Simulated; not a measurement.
{"material": "P-3m1 SrZn₂P₂(10-11) on I4/mmm Ba₂SnO₄(001)", "family": "junctions of semiconductors and insulators", "design": {"substrate": "Ba2SnO4", "film": "SrZn2P2", "fit": 1}, "method": "One abrupt interface between two stoichiometric slabs in vacuum, at 0 K, with the film strained to the substrate. Indices are on the axes of each space group's standard setting. Each crystal was relaxed beforehand in r²SCAN+rVV10 in VASP. The learned potential PET-MAD ranked its faces and endings, and with D3 chose the arrangement, and but for magnetic metals and some other magnets set the film's thinning and inner displacements and each slab's far face, which DFT holds as they are. r²SCAN+rVV10 in our DFT code (PAW, 480 eV, dipole correction) relaxed up to 6 Å on each side of the interface, and the same atoms of each slab alone, for up to three pairs of endings. The values are those of the pair with the highest work of separation less the cost of its two cuts, which is the potential's less what the bare slabs gain in DFT. Band edges are those of the unstrained bulk crystals in HSE06, plus any spin–orbit shift from r²SCAN in VASP, lined up by the atoms' potentials in each slab's middle, and followed to the interface along any field there.", "check_against_measurements": {"summary": "The valence offsets were compared with published measurements on 103 pairs, whatever face was measured, and the conduction offsets on 40, many of them derived from measured gaps. They were 0.91 and 0.93 eV off (root mean square). Half of the valence offsets were within 0.38 eV, but 19 missed by over 1 eV, and the worst by 3.9 eV. Sorted afterwards, those with a face that is said to be made neutral by a partly filled plane, or with a warning of a field, did no better than predicting no change, and those with a gap of over 6 eV were about 1.2 eV off. The work and the dipole are unchecked. About a fifth of the library was added after this comparison: most of its magnets, ordered alloys and semimetals, every crystal of over 24 atoms, and those with Pr, Nd or a noble gas.", "properties": {"valence offset": {"bar": "missed, with a mean error in a change of 0.92 eV, against a bar of 0.35 and 1.76 for predicting no change", "least_change_taken_as_resolved": "0.95 eV"}, "conduction offset": {"bar": "missed, with a mean error in a change of 0.70 eV, against a bar of 0.35 and 1.42 for predicting no change", "least_change_taken_as_resolved": "0.95 eV"}}}, "known_limit": "Our DFT code often warns that a k-mesh, which is shifted off Γ, lacks the crystal's symmetry. For 107 bulk crystals with that warning, the HSE06 gaps were within 0.1 eV of VASP's. Its effect on the slabs is untested.", "warnings": ["Nothing tests how far the two crystals would react in time, or whether this interface could be grown. Other faces, endings or oxygen contents can give very different values."], "substrate": {"formula": "Ba2SnO4", "space_group": "I4/mmm", "lattice_lengths_A": [4.144, 4.144, 13.277], "face": "(001)", "cells_in_the_ending": 1, "outer_planes_before_relaxing": "BaO, SnO₂ at 2.1 Å", "on_the_relaxed_bare_face": "each element's outermost atom lies at a depth of 0.0 Å for O, 0.1 Å for Ba and 2.0 Å for Sn", "hse06_gap_eV": 4.42, "r2scan_rvv10_gap_without_spin_orbit_coupling_eV": 3.47, "spin_orbit_coupling_included": true, "bare_ionisation_energy_eV": 4.86, "bare_electron_affinity_eV": 0.44}, "film": {"formula": "SrZn2P2", "space_group": "P-3m1", "lattice_lengths_A": [4.068, 4.068, 7.079], "face": "(10-11)", "cells_in_the_ending": 1, "outer_planes_before_relaxing": "Zn, SrP at 0.8 Å, P at 1.1 Å, Zn at 1.9 Å", "on_the_relaxed_bare_face": "each element's outermost atom lies at a depth of 0.0 Å for Zn, 0.1 Å for P and 0.2 Å for Sr", "note": "The lattice lengths are the unstrained crystal's, and the bare levels the strained film's.", "hse06_gap_eV": 1.45, "r2scan_rvv10_gap_without_spin_orbit_coupling_eV": 1.05, "spin_orbit_coupling_included": true, "bare_ionisation_energy_eV": 4.11, "bare_electron_affinity_eV": 2.67}, "fit": "2 cells of SrZn₂P₂(10-11) on 4 of Ba₂SnO₄(001), with [1-210] along [010], in 68.7 Å² and 154 atoms; the film is strained by +4.8% and +1.9% in the plane and −1.2% along its normal", "values": {"valence_offset_eV": 3.21, "conduction_offset_eV": 0.23, "work_of_separation_J_per_m2": 0.88, "shortest_distance_across_A": 2.12, "interface_dipole_eV": 2.47, "alignment": "staggered (type II), with the lower conduction edge in Ba₂SnO₄ and the higher valence edge in SrZn₂P₂"}, "standard_errors": {}, "definitions": {"valence_offset_eV": "The film's valence edge less the substrate's.", "conduction_offset_eV": "The film's conduction edge less the substrate's.", "work_of_separation_J_per_m2": "The energy to part the interface into two relaxed slabs, with the film still strained.", "shortest_distance_across_A": "The shortest distance between an atom of the substrate and one of the film.", "interface_dipole_eV": "How far joining raises the film's levels against the substrate's, from where a common vacuum level puts them."}, "search": ["the learned potential PET-MAD, with D3's dispersion, relaxed 32 placings, and has a work of separation of 1.05 J/m² for this one", "Ba₂SnO₄ ends, before relaxing and in one cell of its face, in BaO, SnO₂ at 2.1 Å", "SrZn₂P₂ ends, before relaxing and in one cell of its face, in Zn, SrP at 0.8 Å, P at 1.1 Å, Zn at 1.9 Å"], "other_endings": [], "bonding": "shortest distance across 2.12 Å (Zn–O, the film's atom first); contacts within 1.17 times their covalent radii and 0.7 Å of both atoms' shortest: Zn–O 2.9 per nm² at 2.12–2.13 Å, Sr–O 2.9 per nm² at 2.62 Å, P–Ba 5.8 per nm² at 3.10–3.24 Å", "structure": {"cell_A": [[4.144, 0.0, 0.0], [0.0, 16.575, 0.0], [0.0, 0.0, 53.76]], "symbols": "O Ba Sn O O Ba O O Ba Sn O O Ba O O Ba Sn O O Ba O O Ba Sn O O Ba O O Ba Sn O O Ba O O Ba Sn O O Ba O O Ba Sn O O Ba O O Ba Sn O O Ba O O Ba Sn O O Ba O O Ba Sn O O Ba O O Ba Sn O O Ba O O Ba Sn O O Ba O Zn P Sr P Zn Zn P Sr P Zn Zn P Sr P Zn Zn P Sr P Zn Zn P Sr P Zn Zn P Sr P Zn Zn P Sr P Zn Zn P Sr P Zn Zn P Sr P Zn Zn P Sr P Zn Zn P Sr P Zn Zn P Sr P Zn Zn P Sr P Zn Zn P Sr P Zn", "substrate_atoms": 84, "positions_from_the_learned_potential_A": [[4.14, 0.0, 7.3], [2.07, 2.07, 7.4], [4.14, 0.0, 9.34], [2.07, 0.0, 9.34], [4.14, 2.07, 9.34], [2.07, 2.07, 11.28], [4.14, 0.0, 11.41], [2.07, 2.07, 13.9], [0.0, 0.0, 14.03], [2.07, 2.07, 15.97], [0.0, 2.07, 15.97], [2.07, 0.0, 15.97], [4.14, 4.14, 17.92], [2.07, 2.07, 18.05], [0.06, 0.04, 20.59], [2.06, 2.05, 20.65], [0.07, 0.01, 22.66], [2.14, 0.02, 22.66], [4.12, 2.07, 22.73], [2.03, 2.12, 24.61], [3.97, 4.2, 24.69], [4.14, 4.15, 7.3], [2.07, 6.22, 7.4], [4.14, 4.14, 9.34], [2.07, 4.14, 9.34], [4.14, 6.22, 9.34], [2.07, 6.22, 11.28], [4.14, 4.15, 11.41], [2.07, 6.22, 13.9], [0.0, 4.14, 14.03], [2.07, 6.22, 15.97], [0.0, 6.22, 15.97], [2.07, 4.14, 15.97], [4.14, 8.29, 17.92], [2.07, 6.22, 18.05], [4.07, 4.1, 20.55], [2.02, 6.23, 20.63], [4.06, 4.13, 22.59], [1.98, 4.12, 22.62], [4.07, 6.21, 22.55], [1.91, 6.19, 24.41], [3.99, 8.18, 24.76], [4.14, 8.29, 7.3], [2.07, 10.36, 7.4], [4.14, 8.29, 9.34], [2.07, 8.29, 9.34], [4.14, 10.36, 9.34], [2.07, 10.36, 11.28], [4.14, 8.29, 11.41], [2.07, 10.36, 13.9], [0.0, 8.29, 14.03], [2.07, 10.36, 15.97], [0.0, 10.36, 15.97], [2.07, 8.29, 15.97], [4.14, 12.43, 17.92], [2.07, 10.36, 18.05], [4.09, 8.32, 20.59], [2.09, 10.34, 20.65], [4.08, 8.3, 22.66], [2.01, 8.31, 22.66], [0.04, 10.36, 22.74], [2.13, 10.41, 24.62], [0.18, 12.48, 24.69], [4.14, 12.43, 7.3], [2.07, 14.5, 7.4], [4.14, 12.43, 9.34], [2.07, 12.43, 9.34], [4.14, 14.5, 9.34], [2.07, 14.5, 11.28], [4.14, 12.44, 11.41], [2.07, 14.5, 13.9], [0.0, 12.43, 14.03], [2.07, 14.5, 15.97], [0.0, 14.5, 15.97], [2.07, 12.43, 15.97], [4.14, 16.58, 17.92], [2.07, 14.5, 18.05], [0.08, 12.38, 20.55], [2.13, 14.52, 20.63], [0.09, 12.42, 22.59], [2.17, 12.41, 22.63], [0.08, 14.49, 22.56], [2.24, 14.48, 24.41], [0.16, 16.47, 24.76], [3.11, 4.99, 46.46], [1.04, 3.79, 46.34], [3.11, 1.45, 46.2], [3.11, 7.34, 46.05], [1.04, 6.32, 45.16], [1.04, 3.32, 43.94], [3.11, 2.12, 43.24], [3.11, 8.02, 43.04], [1.04, 5.63, 42.86], [3.11, 4.43, 42.17], [3.11, 1.64, 40.84], [1.04, 0.46, 40.11], [1.04, 6.36, 39.94], [3.12, 3.97, 39.78], [1.04, 2.79, 39.05], [1.04, 16.57, 37.72], [1.04, 7.1, 36.99], [3.11, 4.71, 36.83], [1.04, 2.32, 36.67], [3.11, 1.14, 35.94], [1.04, 6.64, 34.61], [3.11, 5.46, 33.88], [1.04, 3.07, 33.71], [3.12, 0.68, 33.55], [3.11, 7.78, 32.82], [3.16, 4.97, 31.49], [1.07, 3.78, 30.82], [3.09, 1.38, 30.57], [3.23, 7.29, 30.43], [1.2, 6.12, 29.76], [1.2, 3.26, 28.48], [3.21, 2.2, 27.67], [3.58, 7.94, 27.21], [1.47, 5.59, 27.44], [3.66, 4.4, 26.69], [1.04, 13.28, 46.46], [3.11, 12.08, 46.34], [1.04, 9.74, 46.2], [1.04, 15.63, 46.05], [3.11, 14.61, 45.16], [3.11, 11.61, 43.94], [1.04, 10.4, 43.24], [1.04, 16.31, 43.04], [3.11, 13.91, 42.86], [1.04, 12.72, 42.17], [1.04, 9.93, 40.84], [3.11, 8.75, 40.11], [3.11, 14.64, 39.94], [1.04, 12.26, 39.78], [3.11, 11.07, 39.05], [3.11, 8.29, 37.72], [3.11, 15.39, 36.99], [1.04, 13.0, 36.83], [3.12, 10.61, 36.67], [1.04, 9.43, 35.94], [3.11, 14.93, 34.61], [1.04, 13.74, 33.88], [3.11, 11.35, 33.71], [1.04, 8.97, 33.55], [1.04, 16.07, 32.82], [0.99, 13.26, 31.48], [3.07, 12.07, 30.82], [1.06, 9.67, 30.56], [0.92, 15.58, 30.43], [2.96, 14.41, 29.76], [2.94, 11.56, 28.48], [0.93, 10.49, 27.67], [0.58, 16.23, 27.21], [2.69, 13.88, 27.44], [0.5, 12.69, 26.69]], "relaxed_positions_A": [[4.14, 0.0, 7.3], [2.07, 2.07, 7.4], [4.14, 0.0, 9.34], [2.07, 0.0, 9.34], [4.14, 2.07, 9.34], [2.07, 2.07, 11.28], [4.14, 0.0, 11.41], [2.07, 2.07, 13.9], [0.0, 0.0, 14.03], [2.07, 2.07, 15.97], [0.0, 2.07, 15.97], [2.07, 0.0, 15.97], [4.14, 4.14, 17.92], [2.07, 2.07, 18.05], [0.06, 0.03, 20.57], [2.06, 2.06, 20.68], [0.06, 0.01, 22.65], [2.14, 0.02, 22.62], [4.11, 2.07, 22.68], [2.02, 2.14, 24.63], [3.97, 4.19, 24.66], [4.14, 4.15, 7.3], [2.07, 6.22, 7.4], [4.14, 4.14, 9.34], [2.07, 4.14, 9.34], [4.14, 6.22, 9.34], [2.07, 6.22, 11.28], [4.14, 4.15, 11.41], [2.07, 6.22, 13.9], [0.0, 4.14, 14.03], [2.07, 6.22, 15.97], [0.0, 6.22, 15.97], [2.07, 4.14, 15.97], [4.14, 8.29, 17.92], [2.07, 6.22, 18.05], [4.06, 4.11, 20.53], [2.02, 6.24, 20.66], [4.05, 4.13, 22.59], [1.98, 4.14, 22.59], [4.07, 6.21, 22.53], [1.92, 6.2, 24.43], [3.99, 8.19, 24.73], [4.14, 8.29, 7.3], [2.07, 10.36, 7.4], [4.14, 8.29, 9.34], [2.07, 8.29, 9.34], [4.14, 10.36, 9.34], [2.07, 10.36, 11.28], [4.14, 8.29, 11.41], [2.07, 10.36, 13.9], [0.0, 8.29, 14.03], [2.07, 10.36, 15.97], [0.0, 10.36, 15.97], [2.07, 8.29, 15.97], [4.14, 12.43, 17.92], [2.07, 10.36, 18.05], [4.09, 8.32, 20.57], [2.09, 10.34, 20.68], [4.08, 8.3, 22.65], [2.01, 8.31, 22.62], [0.03, 10.36, 22.68], [2.13, 10.42, 24.63], [0.18, 12.48, 24.66], [4.14, 12.43, 7.3], [2.07, 14.5, 7.4], [4.14, 12.43, 9.34], [2.07, 12.43, 9.34], [4.14, 14.5, 9.34], [2.07, 14.5, 11.28], [4.14, 12.44, 11.41], [2.07, 14.5, 13.9], [0.0, 12.43, 14.03], [2.07, 14.5, 15.97], [0.0, 14.5, 15.97], [2.07, 12.43, 15.97], [4.14, 16.58, 17.92], [2.07, 14.5, 18.05], [0.09, 12.4, 20.53], [2.13, 14.52, 20.66], [0.09, 12.42, 22.59], [2.17, 12.42, 22.59], [0.07, 14.5, 22.53], [2.23, 14.49, 24.43], [0.16, 16.48, 24.73], [3.11, 5.0, 46.48], [1.04, 3.8, 46.35], [3.11, 1.46, 46.22], [3.11, 7.35, 46.07], [1.04, 6.33, 45.18], [1.04, 3.33, 43.95], [3.11, 2.13, 43.25], [3.11, 8.03, 43.06], [1.04, 5.64, 42.88], [3.11, 4.44, 42.18], [3.11, 1.66, 40.85], [1.04, 0.47, 40.12], [1.04, 6.37, 39.96], [3.11, 3.98, 39.8], [1.04, 2.8, 39.07], [1.03, 16.59, 37.74], [1.04, 7.11, 37.01], [3.11, 4.72, 36.85], [1.04, 2.34, 36.69], [3.11, 1.15, 35.95], [1.03, 6.65, 34.62], [3.11, 5.47, 33.89], [1.04, 3.08, 33.73], [3.11, 0.69, 33.57], [3.11, 7.8, 32.84], [3.15, 4.96, 31.52], [1.07, 3.79, 30.83], [3.08, 1.38, 30.61], [3.23, 7.3, 30.43], [1.2, 6.12, 29.79], [1.18, 3.23, 28.51], [3.18, 2.18, 27.66], [3.55, 7.92, 27.29], [1.45, 5.59, 27.43], [3.62, 4.4, 26.75], [1.04, 13.29, 46.48], [3.11, 12.09, 46.35], [1.04, 9.75, 46.22], [1.04, 15.64, 46.07], [3.11, 14.62, 45.18], [3.11, 11.62, 43.95], [1.04, 10.42, 43.25], [1.04, 16.32, 43.06], [3.11, 13.93, 42.88], [1.04, 12.73, 42.18], [1.03, 9.94, 40.85], [3.11, 8.76, 40.12], [3.11, 14.66, 39.96], [1.04, 12.27, 39.8], [3.11, 11.09, 39.07], [3.11, 8.3, 37.74], [3.11, 15.4, 37.01], [1.04, 13.01, 36.85], [3.11, 10.62, 36.69], [1.04, 9.44, 35.95], [3.11, 14.94, 34.62], [1.04, 13.76, 33.89], [3.11, 11.37, 33.73], [1.04, 8.98, 33.57], [1.04, 16.08, 32.84], [0.99, 13.24, 31.52], [3.08, 12.08, 30.83], [1.06, 9.67, 30.61], [0.92, 15.59, 30.43], [2.95, 14.41, 29.79], [2.97, 11.51, 28.51], [0.96, 10.46, 27.66], [0.6, 16.21, 27.29], [2.7, 13.88, 27.43], [0.53, 12.69, 26.74]], "largest_force_eV_per_A": 0.009}, "notes_on_the_results": {"warnings": ["In the slab of SrZn₂P₂, the elements' potentials have shifted from the bulk's by amounts that differ by 0.40 eV, and their mean places its edges."]}, "run_times": ["structure search with the learned potential PET-MAD and D3 (154 atoms): 291 s on 16 vCPUs (AMD EPYC).", "r²SCAN+rVV10 potentials and edges of a bulk crystal in our DFT code, 2 runs (5 to 7 atoms): 5 s each on 16 vCPUs (AMD EPYC).", "HSE06 band edges of a bulk crystal in our DFT code, 2 runs (5 to 7 atoms): 8 to 10 s each on 16 vCPUs (Intel Xeon).", "r²SCAN+rVV10 relaxation of a slab in our DFT code (154 atoms): 2,885 s on 16 vCPUs (Intel Xeon).", "r²SCAN+rVV10 single point of a slab in our DFT code, 3 runs (70 to 154 atoms): 27 to 526 s each on 16 vCPUs (AMD EPYC, Intel Xeon).", "r²SCAN+rVV10 relaxation of a slab in our DFT code, 2 runs (70 to 84 atoms): 64 to 160 s each on 16 vCPUs (AMD EPYC, Intel Xeon)."]}